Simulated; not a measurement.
{"property": "nucleation of a metal on a surface: a small cluster, flat against heaped", "metal": "Fe", "atoms": 6, "substrate": "graphene", "series": ["Fe clusters on graphene, by the number of atoms", "Clusters of 6 atoms on graphene, by the metal", "Clusters of 6 Fe atoms, by the substrate"], "slab": "It's one free-standing layer. Its cell has 50 atoms.", "method": "Plane-wave PAW DFT, with a dipole correction, a 4×4 k-mesh and 0.05 eV of Gaussian smearing, from which the energies are extrapolated to none. r²SCAN+rVV10 (cutoff 510 eV) chose the structures. PBEsol (420 eV) and rev-vdW-DF2 (420 eV) relaxed those again wherever they give a value, with no wider search. Each of these has its own lattice constant. In the DFT code each final energy had a search for lower electronic states with collinear spins, which doesn't try every magnetic order. There is no spin–orbit, zero-point or thermal term, and no vibrations were calculated. The free atom is in each method's lowest state, which needn't be the real atom's.", "search": "The learned potentials PET-MAD-S v1.6.0 and PET-OMat-S v1.0.0 (with D3) and a third one relaxed 490 random, grown and altered starts, and any that split or came within 4.3 Å of its periodic image was dropped. r²SCAN+rVV10 at 450 eV on a 2×2 k-mesh shifted off Γ began to relax 25 of their low structures, and went on with 8, of which 4 had the full settings. A potential also chose some of the relaxations' steps, but every structure here ends on DFT's own forces (at most 0.06 eV/Å, or 0.08 in the other relaxed methods).", "definitions": "A cluster is heaped if an atom sits on top of others, or stands over 1.2 Å above one and clearly further from the slab, so an upright one counts. Any other is called flat, and can be tilted, puckered or even three-dimensional. Either may be a saddle. One under which a bond of the slab has parted counts apart, as reacted. Reactions, alloying and defects weren't searched for. But for their difference, the energies are of the lower of flat and heaped, and a positive binding is a gain.", "known_errors": "This method missed our own marks against measurements. In r²SCAN+rVV10, dimers' binding on metals had a median error of 47% (0.09 eV; always guessing the measured median gives 34%), too strong in 6 of 14, with the right sign in 10 of 11 changes over 0.1 eV. Lone atoms' binding, nearly all on metals, had a median error of 26% (0.53 eV; always guessing the measured median gives 15%), too strong in 21 of 26, with the right sign in 48 of 62 changes over 0.1 eV. Whether the flat cluster of six is the lower gave the observed wetting in 50 of 59 pairs, and wrongly said 'wets' in 9 and 'does not wet' in 0, while guessing that metals alone are wetted gets 50. No nitride, silica or passivated face was among these. A search of twice the effort from another seed, on 25 random pairs of this sort, ended over 0.1 eV lower for 8 of 129 structures and as much higher for 1 (by at most 1.2 eV, or 11% of that one's binding against free atoms). It found 6 forms that the first hadn't, and missed 3. With a denser mesh (and a metal one layer thicker) or a wider sheet, the binding per atom of 12 clusters of four against free atoms moved by at most 0.09 eV (2%). Heaped less flat moved by at most 0.11 eV (10% of its mean size), but for one case whose new search missed the lowest heap, by 2.0 eV.", "energies_eV": {"heaped less flat, for the whole cluster (positive if flat is lower)": {"r²SCAN+rVV10": -2.3, "PBEsol": -1.84, "rev-vdW-DF2": -2.08}, "binding per atom, against lone adatoms": {"r²SCAN+rVV10": 1.96, "PBEsol": 1.83, "rev-vdW-DF2": 1.96}, "binding of the last atom, against a lone adatom": {"r²SCAN+rVV10": 2.9, "PBEsol": 2.66, "rev-vdW-DF2": 2.85}, "energy per atom over the bulk metal": {"r²SCAN+rVV10": 2.27, "PBEsol": 2.37, "rev-vdW-DF2": 2.21}, "binding per atom, against free atoms": {"r²SCAN+rVV10": 2.61, "PBEsol": 3.28, "rev-vdW-DF2": 2.82}, "binding against two clusters, of 4 and 2 atoms": {"r²SCAN+rVV10": 4.05, "PBEsol": 3.51, "rev-vdW-DF2": 3.44}, "binding against two clusters, of 3 and 3 atoms": {"r²SCAN+rVV10": 4.22, "PBEsol": 3.53, "rev-vdW-DF2": 3.55}}, "agreement_on_the_sign": {"heaped less flat, for the whole cluster (positive if flat is lower)": "all 3 methods agree", "binding per atom, against lone adatoms": "all 3 methods agree"}, "structures_in_r²SCAN+rVV10": {"surface_cell_ang": [[12.27, 0.0], [6.14, 10.63]], "flat": {"shape": "planar", "raised_atoms": 0, "distances_between_neighbours_ang": [2.29, 2.31, 2.33, 2.35, 2.37, 2.37, 2.4, 2.43, 2.48], "each_atom's_nearest_in_the_slab_ang": ["C 2.08", "C 2.25", "C 2.23, C 2.52", "C 2.14", "C 2.22, C 2.54", "C 2.14, C 2.45"], "heights_over_the_clean_slab's_highest_atom_but_H_ang": [2.16, 2.3, 2.25, 2.19, 2.27, 2.18], "largest_move_of_a_slab_atom_but_H_ang": 0.09, "bader_charge_e": 1.58, "atoms'_Hirshfeld_moments_muB": [2.7, 3.3, 3.4, 3.2, 3.4, 3.2], "moment_of_the_cell_muB": 18.8, "work_function_eV": 3.88, "binding_within_the_cluster_lifted_off_and_frozen_eV": 11.48, "binding_of_that_frozen_cluster_to_the_slab_eV": 1.89, "distance_to_its_periodic_image_ang": 7.5, "atoms_from_its_middle_ang": ["Fe -0.38 0.00 -0.06", "Fe 0.82 2.08 0.07", "Fe 1.95 -0.01 0.03", "Fe 0.71 -2.16 -0.04", "Fe -1.53 2.07 0.04", "Fe -1.57 -1.98 -0.04"], "nearest_slab_atoms_ang": ["C -0.39 0.01 -2.14", "C 0.85 -2.13 -2.17", "C -1.64 -2.13 -2.18", "C -1.63 2.15 -2.17", "C 2.08 0.01 -2.20", "C 0.84 2.15 -2.18", "C -1.64 -0.70 -2.14", "C -0.40 -2.84 -2.13", "C 0.85 -0.70 -2.14", "C -0.40 1.44 -2.14", "C 2.07 1.43 -2.20", "C 2.08 -2.84 -2.21", "C -2.87 -2.84 -2.21", "C -1.62 3.57 -2.20", "C -2.87 1.42 -2.23", "C 0.84 3.57 -2.21", "C 3.31 -0.70 -2.24", "C -0.39 -4.26 -2.21", "C -2.87 0.01 -2.23", "C 2.07 -4.25 -2.22", "C -4.08 -2.12 -2.23", "C -0.39 4.27 -2.20", "C 3.30 -2.12 -2.23", "C -2.85 -4.25 -2.22"]}, "heaped": {"shape": "three-dimensional", "raised_atoms": 3, "distances_between_neighbours_ang": [2.33, 2.33, 2.35, 2.35, 2.35, 2.35, 2.41, 2.42, 2.42, 2.42, 2.47, 2.56, 3.18], "each_atom's_nearest_in_the_slab_ang": ["C 4.05", "C 4.03", "C 4.06", "C 2.22, C 2.23", "C 2.20, C 2.21", "C 2.19, C 2.21"], "heights_over_the_clean_slab's_highest_atom_but_H_ang": [3.95, 3.89, 3.96, 2.08, 2.01, 2.0], "largest_move_of_a_slab_atom_but_H_ang": 0.07, "bader_charge_e": 0.99, "atoms'_Hirshfeld_moments_muB": [3.3, 3.3, 3.3, 2.9, 2.9, 2.9], "moment_of_the_cell_muB": 18.7, "work_function_eV": 3.39, "binding_within_the_cluster_lifted_off_and_frozen_eV": 14.32, "binding_of_that_frozen_cluster_to_the_slab_eV": 1.34, "distance_to_its_periodic_image_ang": 9.6, "atoms_from_its_middle_ang": ["Fe 0.71 1.24 0.97", "Fe -1.29 0.00 0.91", "Fe 0.71 -1.23 0.98", "Fe 1.32 0.00 -0.91", "Fe -0.72 -1.28 -0.97", "Fe -0.73 1.28 -0.98"], "nearest_slab_atoms_ang": ["C -1.14 0.70 -3.06", "C -1.14 -0.74 -3.05", "C 0.09 1.41 -3.03", "C 0.09 -1.45 -3.02", "C 1.33 0.69 -3.02", "C 1.33 -0.73 -3.01", "C -2.37 1.41 -3.02", "C -2.37 -1.44 -3.02", "C 0.09 2.83 -3.01", "C 0.09 -2.87 -3.00", "C 2.56 1.41 -2.99", "C 2.56 -1.44 -2.99", "C -2.37 2.82 -2.99", "C -1.14 3.54 -2.99", "C -2.37 -2.86 -2.99", "C -1.14 -3.57 -2.99", "C 3.78 0.69 -2.98", "C 3.78 -0.73 -2.98"]}}, "lone_adatom": {"binding_against_the_free_atom_eV": {"r²SCAN+rVV10": 0.65, "PBEsol": 1.45, "rev-vdW-DF2": 0.86}, "in_r²SCAN+rVV10": {"each_atom's_nearest_in_the_slab_ang": ["C 2.36, C 2.36, C 2.40, C 2.40, C 2.40, C 2.40"], "heights_over_the_clean_slab's_highest_atom_but_H_ang": [1.91], "largest_move_of_a_slab_atom_but_H_ang": 0.03, "bader_charge_e": 0.33, "atoms'_Hirshfeld_moments_muB": [3.9], "moment_of_the_cell_muB": 4.0, "work_function_eV": 4.28}}, "free_atom's_unpaired_electrons": {"r²SCAN+rVV10": 4.0, "PBEsol": 4.0, "rev-vdW-DF2": 4.0}, "bulk_metal_cohesive_energy_eV": {"r²SCAN+rVV10": 4.88, "PBEsol": 5.66, "rev-vdW-DF2": 5.03}, "clean_slab_in_r²SCAN+rVV10": {"work_function_eV": 4.27}, "other_runs": "Those of the lone adatom, the clean slab and the other references are in this pair's record of two atoms, and each smaller cluster's in its own.", "run_times": ["relaxations with a learned potential, and not DFT, 5 runs (56 atoms): 1 to 37 s each on one shared H100.", "search for a cluster's structures on the learned potential PET-MAD-S v1.6.0 (56 atoms): 464 s on 8 vCPUs (AMD EPYC).", "search for a cluster's structures on the learned potential PET-OMat-S v1.0.0 (56 atoms): 405 s on 8 vCPUs (AMD EPYC).", "r²SCAN+rVV10 points of a first look at a cluster, in the DFT code, 9 runs (56 atoms): 65 to 271 s each on 8 vCPUs (AMD EPYC 9755, Intel Xeon).", "r²SCAN+rVV10 points of a first look at a cluster (first steps chosen on PET-MAD-S v1.6.0, corrected to them), in the DFT code, 10 runs (56 atoms): 102 to 238 s each on 8 vCPUs (AMD EPYC 9755, Intel Xeon).", "r²SCAN+rVV10 points of a first look at a cluster (first steps chosen on PET-OMat-S v1.0.0, corrected to them), in the DFT code, 6 runs (56 atoms): 88 to 158 s each on 8 vCPUs (AMD EPYC, AMD EPYC 9755, Intel Xeon).", "r²SCAN+rVV10 points that relax a cluster (first steps chosen on PET-OMat-S v1.0.0, corrected to them), in the DFT code, 4 runs (56 atoms): 109 to 1,050 s each on 8 vCPUs (AMD EPYC 9755, Intel Xeon).", "r²SCAN+rVV10 points that relax a cluster, in the DFT code, 3 runs (56 atoms): 207 to 276 s each on 8 vCPUs (AMD EPYC, AMD EPYC 9755).", "r²SCAN+rVV10 points that relax a cluster (first steps chosen on PET-MAD-S v1.6.0, corrected to them), in the DFT code (56 atoms): 628 s on 8 vCPUs (AMD EPYC).", "r²SCAN+rVV10 points that relax a cluster, with the search for lower states (first steps chosen on PET-OMat-S v1.0.0, corrected to them), in the DFT code, 2 runs (56 atoms): 756 to 1,028 s each on 16 vCPUs (AMD EPYC).", "r²SCAN+rVV10 points that relax a cluster, with the search for lower states (first steps chosen on PET-MAD-S v1.6.0, corrected to them), in the DFT code (56 atoms): 815 s on 16 vCPUs (AMD EPYC).", "r²SCAN+rVV10 points that relax a cluster, with the search for lower states, in the DFT code (56 atoms): 726 s on 16 vCPUs (Intel Xeon 6975P-C).", "PBEsol points that relax a cluster, with the search for lower states (first steps chosen on PET-OMat-S v1.0.0, corrected to them), in the DFT code, 2 runs (56 atoms): 317 to 600 s each on 16 vCPUs (AMD EPYC, Intel Xeon).", "rev-vdW-DF2 points that relax a cluster, with the search for lower states (first steps chosen on PET-OMat-S v1.0.0, corrected to them), in the DFT code, 2 runs (56 atoms): 773 to 808 s each on 16 vCPUs (AMD EPYC, Intel Xeon).", "r²SCAN+rVV10 single points of a cluster lifted off its slab, with the search for lower states, in the DFT code, 2 runs (6 atoms): 434 to 631 s each on 8 vCPUs (AMD EPYC, Intel Xeon)."]}